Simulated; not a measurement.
{"material": "F-43m GaN(110) on I-43d Bi₄Ge₃O₁₂(110)", "family": "junctions of semiconductors and insulators", "design": {"substrate": "Bi4Ge3O12", "film": "GaN F-43m", "fit": 1}, "method": "One abrupt interface between two stoichiometric slabs in vacuum, at 0 K, with the film strained to the substrate. Indices are on the axes of each space group's standard setting. Each crystal was relaxed beforehand in r²SCAN+rVV10 in VASP. The learned potential PET-MAD ranked its faces and endings, and with D3 chose the arrangement, and but for magnetic metals and some other magnets set the film's thinning and inner displacements and each slab's far face, which DFT holds as they are. r²SCAN+rVV10 in our DFT code (PAW, 480 eV, dipole correction) relaxed up to 6 Å on each side of the interface, and the same atoms of each slab alone, for up to three pairs of endings. The values are those of the pair with the highest work of separation less the cost of its two cuts, which is the potential's less what the bare slabs gain in DFT. Band edges are those of the unstrained bulk crystals in HSE06, plus any spin–orbit shift from r²SCAN in VASP, lined up by the atoms' potentials in each slab's middle, and followed to the interface along any field there.", "check_against_measurements": {"summary": "The valence offsets were compared with published measurements on 103 pairs, whatever face was measured, and the conduction offsets on 40, many of them derived from measured gaps. They were 0.91 and 0.93 eV off (root mean square). Half of the valence offsets were within 0.38 eV, but 19 missed by over 1 eV, and the worst by 3.9 eV. Sorted afterwards, those with a face that is said to be made neutral by a partly filled plane, or with a warning of a field, did no better than predicting no change, and those with a gap of over 6 eV were about 1.2 eV off. The work and the dipole are unchecked. About a fifth of the library was added after this comparison: most of its magnets, ordered alloys and semimetals, every crystal of over 24 atoms, and those with Pr, Nd or a noble gas.", "properties": {"valence offset": {"bar": "missed, with a mean error in a change of 0.92 eV, against a bar of 0.35 and 1.76 for predicting no change", "least_change_taken_as_resolved": "0.95 eV"}, "conduction offset": {"bar": "missed, with a mean error in a change of 0.70 eV, against a bar of 0.35 and 1.42 for predicting no change", "least_change_taken_as_resolved": "0.95 eV"}}}, "warnings": ["Only those faces of Bi₄Ge₃O₁₂ that have small cells were tried, so it may have one of lower energy.", "Nothing tests how far the two crystals would react in time, or whether this interface could be grown. Other faces, endings or oxygen contents can give very different values."], "caution": "Some of these results are doubtful; see the notes after them.", "substrate": {"formula": "Bi4Ge3O12", "space_group": "I-43d", "lattice_lengths_A": [10.468, 10.468, 10.468], "face": "(110)", "cells_in_the_ending": 1, "outer_planes_before_relaxing": "Bi, O₂ at 0.5 Å, GeO₂ at 1.1 Å, BiO at 1.3 Å (the cut goes through a plane of Bi₂, and leaves it partly filled, with Bi)", "on_the_relaxed_bare_face": "each element's outermost atom lies at a depth of 0.0 Å for O, 0.1 Å for Bi and 1.4 Å for Ge", "r2scan_rvv10_gap_without_spin_orbit_coupling_eV": 4.15, "spin_orbit_coupling_included": true, "bare_ionisation_energy_eV": 7.27}, "film": {"formula": "GaN", "space_group": "F-43m", "lattice_lengths_A": [4.497, 4.497, 4.497], "face": "(110)", "cells_in_the_ending": 1, "outer_planes_before_relaxing": "GaN, GaN at 1.6 Å", "on_the_relaxed_bare_face": "each element's outermost atom lies at a depth of 0.0 Å for N and 0.2 Å for Ga", "note": "The lattice lengths are the unstrained crystal's, and the bare levels the strained film's.", "r2scan_rvv10_gap_without_spin_orbit_coupling_eV": 2.14, "spin_orbit_coupling_included": true, "bare_ionisation_energy_eV": 6.59}, "fit": "6 cells of GaN(110) on 1 of Bi₄Ge₃O₁₂(110), with [1-10] along [1-1-1], in 77.5 Å² and 239 atoms; the film is strained by −5.0% and −5.0% in the plane and +3.2% along its normal", "values": {"valence_offset_eV": 1.43, "work_of_separation_J_per_m2": 1.55, "shortest_distance_across_A": 1.86, "interface_dipole_eV": 0.75, "alignment": "between types I and II, as the two conduction edges are nearly level"}, "standard_errors": {}, "definitions": {"valence_offset_eV": "The film's valence edge less the substrate's.", "work_of_separation_J_per_m2": "The energy to part the interface into two relaxed slabs, with the film still strained.", "shortest_distance_across_A": "The shortest distance between an atom of the substrate and one of the film.", "interface_dipole_eV": "How far joining raises the film's levels against the substrate's, from where a common vacuum level puts them."}, "search": ["the learned potential PET-MAD, with D3's dispersion, relaxed 64 placings of 2 pairs of endings, and has a work of separation of 1.54 J/m² for this one", "Bi₄Ge₃O₁₂ ends, before relaxing and in one cell of its face, in Bi, O₂ at 0.5 Å, GeO₂ at 1.1 Å, BiO at 1.3 Å (the cut goes through a plane of Bi₂, and leaves it partly filled, with Bi)", "GaN ends, before relaxing and in one cell of its face, in GaN, GaN at 1.6 Å"], "bonding": "shortest distance across 1.86 Å (N–Ge, the film's atom first); contacts within 1.17 times their covalent radii and 0.7 Å of both atoms' shortest: N–Ge 1.3 per nm² at 1.86 Å, Ga–O 6.5 per nm² at 1.87–2.04 Å, N–Bi 1.3 per nm² at 2.18 Å", "structure": {"cell_A": [[9.066, 0.0, 0.0], [-3.022, 8.547, 0.0], [0.0, 0.0, 50.4]], "symbols": "Bi O O Ge O O Bi O O Ge O O Bi O O Ge O O Bi Bi O O Ge O O Bi O O Ge O O Bi O O Ge O O Bi Bi O O Ge O O Bi O O Ge O O Bi O O Ge O O Bi Bi O O Ge O O Bi O O Ge O O Bi O O Ge O O Bi Bi O O Ge O O Bi O O Ge O O Bi O O Ge O O Bi Ga N Ga N Ga N Ga N Ga N Ga N Ga N Ga N Ga N Ga N Ga N Ga N Ga N Ga N Ga N Ga N Ga N Ga N Ga N Ga N Ga N Ga N Ga N Ga N Ga N Ga N Ga N Ga N Ga N Ga N Ga N Ga N Ga N Ga N Ga N Ga N Ga N Ga N Ga N Ga N Ga N Ga N Ga N Ga N Ga N Ga N Ga N Ga N Ga N Ga N Ga N Ga N Ga N Ga N Ga N Ga N Ga N Ga N Ga N Ga N Ga N Ga N Ga N Ga N Ga N Ga N Ga N Ga N Ga N Ga N Ga N Ga N", "substrate_atoms": 95, "positions_from_the_learned_potential_A": [[5.07, 5.19, 6.56], [3.77, 3.57, 6.76], [-1.29, 8.08, 6.54], [-0.75, 3.34, 7.49], [-0.35, 1.88, 6.78], [6.66, 3.8, 7.52], [0.61, 7.35, 7.17], [4.49, 0.72, 7.44], [3.97, 7.1, 7.05], [3.78, 2.24, 7.9], [0.28, 4.64, 7.89], [2.1, 2.04, 8.4], [0.72, 0.43, 8.09], [4.86, 5.43, 8.68], [2.05, 6.43, 9.04], [3.72, 6.84, 8.77], [-0.5, 7.62, 9.02], [4.61, 2.66, 9.42], [6.15, 4.17, 9.94], [1.54, 4.26, 9.68], [-0.16, 2.74, 9.93], [4.17, 7.86, 10.11], [-0.71, 6.9, 10.6], [6.66, 6.5, 10.79], [0.08, 5.37, 10.88], [5.02, 0.71, 10.87], [6.56, 2.21, 11.27], [4.6, 4.8, 11.3], [-0.76, 2.14, 11.49], [-0.09, 8.08, 11.73], [-0.09, 0.56, 11.89], [5.04, 7.13, 12.1], [2.07, 4.04, 12.13], [3.97, 2.0, 12.3], [3.78, 3.74, 12.41], [2.93, 8.45, 12.7], [-0.56, 3.11, 12.94], [0.51, 4.98, 13.34], [2.02, 0.7, 13.34], [-2.07, 7.38, 13.74], [4.44, 4.18, 13.98], [2.27, 8.01, 14.26], [2.46, 6.27, 14.38], [0.56, 8.31, 14.55], [6.55, 2.85, 14.58], [-1.61, 4.83, 14.79], [1.42, 3.81, 14.95], [-2.27, 6.41, 15.19], [6.14, 0.47, 15.43], [5.09, 6.51, 15.59], [3.53, 4.99, 15.8], [1.6, 1.16, 15.83], [8.11, 2.28, 16.0], [0.76, 2.67, 16.12], [5.48, 3.44, 16.4], [-1.42, 6.92, 16.64], [3.01, 0.0, 17.04], [7.55, 0.0, 17.04], [3.12, 6.92, 17.44], [0.95, 3.44, 17.68], [5.29, 2.67, 17.97], [3.58, 2.28, 18.08], [6.14, 1.16, 18.25], [-1.0, 4.99, 18.28], [0.56, 6.51, 18.49], [1.6, 0.47, 18.65], [2.27, 6.43, 18.92], [5.86, 3.84, 19.1], [3.0, 4.88, 19.37], [1.99, 2.86, 19.51], [5.14, 8.43, 19.7], [-2.2, 6.26, 19.6], [-2.22, 8.0, 19.86], [0.06, 4.34, 20.06], [2.46, 7.43, 20.37], [6.42, 0.81, 20.65], [5.04, 4.8, 20.77], [3.82, 3.2, 21.55], [-1.49, 8.17, 21.47], [-0.61, 3.69, 21.55], [0.24, 2.18, 21.59], [6.71, 3.53, 21.57], [0.63, 7.09, 22.41], [4.24, 0.64, 22.36], [7.37, 0.39, 22.59], [3.96, 2.24, 23.05], [-0.28, 4.77, 22.87], [2.4, 2.36, 23.92], [0.75, 0.81, 23.22], [5.2, 7.0, 24.2], [2.3, 7.05, 23.96], [3.77, 8.04, 23.93], [-0.94, 7.1, 24.01], [5.33, 2.7, 24.0], [6.77, 5.34, 23.71], [6.76, 1.4, 43.61], [-0.79, 2.38, 43.86], [2.23, 7.62, 42.18], [6.76, 0.2, 42.14], [6.76, 1.21, 40.49], [5.25, 2.35, 40.51], [2.23, 7.61, 38.87], [6.76, 0.2, 38.87], [6.76, 1.2, 37.23], [5.25, 2.34, 37.23], [5.25, 7.61, 35.59], [6.76, 0.2, 35.59], [6.76, 1.2, 33.95], [-0.79, 2.34, 33.95], [2.23, 7.61, 32.31], [6.76, 0.2, 32.31], [6.76, 1.19, 30.66], [5.26, 2.34, 30.67], [2.22, 7.62, 29.04], [6.76, 0.2, 29.0], [6.73, 1.19, 27.33], [5.27, 2.35, 27.37], [2.08, 7.61, 25.89], [6.74, 0.08, 25.7], [6.76, 5.67, 43.61], [-0.79, 6.65, 43.86], [5.25, 3.35, 42.18], [6.76, 4.47, 42.14], [6.76, 5.48, 40.49], [5.25, 6.62, 40.51], [5.25, 3.34, 38.87], [6.76, 4.47, 38.87], [6.76, 5.48, 37.23], [5.25, 6.61, 37.23], [-0.79, 3.34, 35.59], [6.76, 4.47, 35.59], [6.76, 5.48, 33.95], [-0.79, 6.61, 33.95], [5.25, 3.34, 32.31], [6.76, 4.47, 32.31], [6.77, 5.48, 30.67], [5.25, 6.61, 30.69], [5.25, 3.34, 29.02], [6.77, 4.46, 29.05], [6.78, 5.49, 27.43], [5.25, 6.56, 27.49], [5.19, 3.37, 25.74], [6.79, 4.46, 25.74], [0.72, 1.4, 43.61], [2.23, 2.38, 43.86], [5.25, 7.62, 42.18], [0.72, 0.2, 42.14], [0.72, 1.21, 40.49], [-0.79, 2.35, 40.51], [5.25, 7.61, 38.87], [0.72, 0.2, 38.87], [0.72, 1.2, 37.23], [-0.79, 2.34, 37.23], [-0.79, 7.61, 35.59], [0.72, 0.2, 35.59], [0.72, 1.2, 33.95], [2.23, 2.34, 33.95], [5.25, 7.61, 32.31], [0.72, 0.2, 32.31], [0.73, 1.2, 30.68], [-0.79, 2.31, 30.69], [5.26, 7.63, 29.07], [0.73, 0.21, 29.04], [0.76, 1.26, 27.41], [8.24, 2.31, 27.44], [5.35, 7.66, 26.0], [0.69, 0.31, 25.8], [0.72, 5.67, 43.61], [2.23, 6.65, 43.86], [-0.79, 3.35, 42.18], [0.72, 4.47, 42.14], [0.72, 5.48, 40.49], [-0.79, 6.62, 40.51], [-0.79, 3.34, 38.87], [0.72, 4.47, 38.87], [0.72, 5.48, 37.23], [-0.79, 6.61, 37.23], [2.23, 3.34, 35.59], [0.72, 4.47, 35.59], [0.72, 5.48, 33.95], [2.23, 6.61, 33.95], [-0.79, 3.34, 32.31], [0.72, 4.47, 32.31], [0.72, 5.48, 30.67], [-0.79, 6.62, 30.66], [-0.79, 3.33, 29.09], [0.71, 4.47, 29.05], [0.73, 5.45, 27.37], [-0.78, 6.61, 27.37], [-0.7, 3.51, 26.03], [0.75, 4.5, 25.7], [3.74, 1.4, 43.61], [5.25, 2.38, 43.86], [-0.79, 7.62, 42.18], [3.74, 0.2, 42.14], [3.74, 1.21, 40.49], [2.23, 2.35, 40.51], [-0.79, 7.61, 38.87], [3.74, 0.2, 38.87], [3.74, 1.2, 37.23], [2.23, 2.34, 37.23], [2.23, 7.61, 35.59], [3.74, 0.2, 35.59], [3.74, 1.2, 33.95], [5.25, 2.34, 33.95], [-0.79, 7.61, 32.31], [3.74, 0.2, 32.31], [3.74, 1.21, 30.67], [2.23, 2.35, 30.67], [-0.78, 7.62, 29.02], [3.75, 0.22, 29.04], [3.73, 1.24, 27.38], [2.24, 2.4, 27.36], [-0.78, 7.8, 25.8], [3.75, 0.27, 25.78], [3.74, 5.67, 43.61], [5.25, 6.65, 43.86], [2.23, 3.35, 42.18], [3.74, 4.47, 42.14], [3.74, 5.48, 40.49], [2.23, 6.62, 40.51], [2.23, 3.34, 38.87], [3.74, 4.47, 38.87], [3.74, 5.48, 37.23], [2.23, 6.61, 37.23], [5.25, 3.34, 35.59], [3.74, 4.47, 35.59], [3.74, 5.48, 33.95], [5.25, 6.61, 33.95], [2.23, 3.34, 32.31], [3.74, 4.47, 32.31], [3.74, 5.47, 30.67], [2.23, 6.61, 30.68], [2.24, 3.35, 29.01], [3.75, 4.47, 29.05], [3.74, 5.42, 27.36], [2.24, 6.56, 27.44], [2.28, 3.45, 25.62], [3.77, 4.53, 25.72]], "relaxed_positions_A": [[5.07, 5.19, 6.56], [3.77, 3.57, 6.76], [-1.29, 8.08, 6.54], [-0.75, 3.34, 7.49], [-0.35, 1.88, 6.78], [6.66, 3.8, 7.52], [0.61, 7.35, 7.17], [4.49, 0.72, 7.44], [3.97, 7.1, 7.05], [3.78, 2.24, 7.9], [0.28, 4.64, 7.89], [2.1, 2.04, 8.4], [0.72, 0.43, 8.09], [4.86, 5.43, 8.68], [2.05, 6.43, 9.04], [3.72, 6.84, 8.77], [-0.5, 7.62, 9.02], [4.61, 2.66, 9.42], [6.15, 4.17, 9.94], [1.54, 4.26, 9.68], [-0.16, 2.74, 9.93], [4.17, 7.86, 10.11], [-0.71, 6.9, 10.6], [6.66, 6.5, 10.79], [0.08, 5.37, 10.88], [5.02, 0.71, 10.87], [6.56, 2.21, 11.27], [4.6, 4.8, 11.3], [-0.76, 2.14, 11.49], [-0.09, 8.08, 11.73], [-0.09, 0.56, 11.89], [5.04, 7.13, 12.1], [2.07, 4.04, 12.13], [3.97, 2.0, 12.3], [3.78, 3.74, 12.41], [2.93, 8.45, 12.7], [-0.56, 3.11, 12.94], [0.51, 4.98, 13.34], [2.02, 0.7, 13.34], [-2.07, 7.38, 13.74], [4.44, 4.18, 13.98], [2.27, 8.01, 14.26], [2.46, 6.27, 14.38], [0.56, 8.31, 14.55], [6.55, 2.85, 14.58], [-1.61, 4.83, 14.79], [1.42, 3.81, 14.95], [-2.27, 6.41, 15.19], [6.14, 0.47, 15.43], [5.09, 6.51, 15.59], [3.53, 4.99, 15.8], [1.6, 1.16, 15.83], [8.11, 2.28, 16.0], [0.76, 2.67, 16.12], [5.48, 3.44, 16.4], [-1.42, 6.92, 16.64], [3.01, 0.0, 17.04], [7.55, 0.0, 17.04], [3.12, 6.92, 17.44], [0.95, 3.44, 17.68], [5.29, 2.67, 17.97], [3.58, 2.28, 18.08], [6.14, 1.16, 18.25], [-1.0, 4.99, 18.28], [0.56, 6.51, 18.49], [1.6, 0.47, 18.65], [2.27, 6.43, 18.93], [5.84, 3.87, 19.08], [2.99, 4.87, 19.36], [1.99, 2.86, 19.52], [5.14, 8.44, 19.69], [-2.2, 6.27, 19.57], [-2.22, 8.0, 19.86], [0.05, 4.34, 20.06], [2.48, 7.41, 20.38], [6.43, 0.8, 20.67], [5.03, 4.79, 20.78], [3.82, 3.18, 21.51], [-1.48, 8.15, 21.46], [-0.63, 3.68, 21.54], [0.22, 2.16, 21.57], [6.69, 3.5, 21.53], [0.63, 7.07, 22.42], [4.22, 0.63, 22.35], [7.38, 0.39, 22.58], [3.96, 2.23, 23.04], [-0.3, 4.74, 22.88], [2.4, 2.37, 23.9], [0.78, 0.8, 23.23], [5.22, 7.02, 24.19], [2.31, 7.04, 23.93], [3.77, 8.04, 23.93], [-0.95, 7.1, 23.99], [5.34, 2.7, 23.98], [6.75, 5.34, 23.7], [6.77, 1.41, 43.62], [-0.79, 2.38, 43.87], [2.23, 7.63, 42.19], [6.77, 0.2, 42.14], [6.77, 1.22, 40.5], [5.26, 2.35, 40.52], [2.23, 7.62, 38.88], [6.77, 0.21, 38.88], [6.77, 1.21, 37.23], [5.26, 2.34, 37.23], [5.26, 7.62, 35.59], [6.77, 0.21, 35.59], [6.77, 1.21, 33.95], [-0.79, 2.34, 33.95], [2.23, 7.62, 32.31], [6.77, 0.21, 32.31], [6.76, 1.2, 30.66], [5.26, 2.34, 30.66], [2.22, 7.62, 29.03], [6.76, 0.21, 28.98], [6.74, 1.21, 27.33], [5.27, 2.36, 27.35], [2.07, 7.62, 25.88], [6.74, 0.09, 25.69], [6.77, 5.68, 43.62], [-0.79, 6.66, 43.87], [5.26, 3.35, 42.19], [6.77, 4.48, 42.14], [6.77, 5.49, 40.5], [5.26, 6.63, 40.52], [5.26, 3.35, 38.88], [6.77, 4.48, 38.88], [6.77, 5.48, 37.23], [5.26, 6.62, 37.23], [-0.79, 3.35, 35.59], [6.77, 4.48, 35.59], [6.77, 5.48, 33.95], [-0.79, 6.62, 33.95], [5.26, 3.35, 32.31], [6.77, 4.48, 32.31], [6.77, 5.49, 30.67], [5.25, 6.62, 30.68], [5.25, 3.34, 29.02], [6.77, 4.47, 29.04], [6.78, 5.49, 27.42], [5.26, 6.56, 27.47], [5.19, 3.38, 25.72], [6.8, 4.48, 25.7], [0.72, 1.41, 43.62], [2.23, 2.38, 43.87], [5.26, 7.63, 42.19], [0.72, 0.2, 42.14], [0.72, 1.22, 40.5], [-0.79, 2.35, 40.52], [5.26, 7.62, 38.88], [0.72, 0.21, 38.88], [0.72, 1.21, 37.23], [-0.79, 2.34, 37.23], [-0.79, 7.62, 35.59], [0.72, 0.21, 35.59], [0.72, 1.21, 33.95], [2.23, 2.34, 33.95], [5.26, 7.62, 32.31], [0.72, 0.21, 32.31], [0.74, 1.21, 30.68], [-0.79, 2.32, 30.69], [5.26, 7.63, 29.07], [0.73, 0.22, 29.03], [0.76, 1.27, 27.4], [8.25, 2.33, 27.42], [5.35, 7.67, 25.99], [0.69, 0.33, 25.77], [0.72, 5.68, 43.62], [2.23, 6.66, 43.87], [-0.79, 3.35, 42.19], [0.72, 4.48, 42.14], [0.72, 5.49, 40.5], [-0.79, 6.63, 40.52], [-0.79, 3.35, 38.88], [0.72, 4.48, 38.88], [0.72, 5.48, 37.23], [-0.79, 6.62, 37.23], [2.23, 3.35, 35.59], [0.72, 4.48, 35.59], [0.72, 5.48, 33.95], [2.23, 6.62, 33.95], [-0.79, 3.35, 32.31], [0.72, 4.48, 32.31], [0.72, 5.48, 30.67], [-0.79, 6.63, 30.66], [-0.79, 3.34, 29.08], [0.71, 4.48, 29.04], [0.72, 5.45, 27.36], [-0.78, 6.62, 27.35], [-0.7, 3.51, 25.98], [0.75, 4.52, 25.67], [3.74, 1.41, 43.62], [5.26, 2.38, 43.87], [-0.79, 7.63, 42.19], [3.75, 0.2, 42.14], [3.74, 1.22, 40.5], [2.23, 2.35, 40.52], [-0.79, 7.62, 38.88], [3.75, 0.21, 38.88], [3.74, 1.21, 37.23], [2.23, 2.34, 37.23], [2.23, 7.62, 35.59], [3.75, 0.21, 35.59], [3.74, 1.21, 33.95], [5.26, 2.34, 33.95], [-0.79, 7.62, 32.31], [3.75, 0.21, 32.31], [3.74, 1.21, 30.67], [2.23, 2.35, 30.66], [-0.78, 7.63, 29.01], [3.75, 0.23, 29.02], [3.73, 1.25, 27.35], [2.24, 2.41, 27.34], [-0.78, 7.8, 25.79], [3.75, 0.29, 25.74], [3.74, 5.68, 43.62], [5.26, 6.66, 43.87], [2.23, 3.35, 42.19], [3.75, 4.48, 42.14], [3.74, 5.49, 40.5], [2.23, 6.63, 40.52], [2.23, 3.35, 38.88], [3.75, 4.48, 38.88], [3.74, 5.48, 37.23], [2.23, 6.62, 37.23], [5.26, 3.35, 35.59], [3.75, 4.48, 35.59], [3.74, 5.48, 33.95], [5.26, 6.62, 33.95], [2.23, 3.35, 32.31], [3.75, 4.48, 32.31], [3.74, 5.48, 30.67], [2.24, 6.62, 30.67], [2.24, 3.36, 29.01], [3.75, 4.48, 29.04], [3.74, 5.42, 27.34], [2.23, 6.57, 27.43], [2.28, 3.46, 25.62], [3.78, 4.55, 25.69]], "largest_force_eV_per_A": 0.079}, "notes_on_the_results": {"known_limit": "Our DFT code often warns that a k-mesh, which is shifted off Γ, lacks the crystal's symmetry. For 107 bulk crystals with that warning, the HSE06 gaps were within 0.1 eV of VASP's. Its effect on the slabs is untested. ", "warnings": ["Bi₄Ge₃O₁₂'s bare levels, and so the dipole, are those of its partly filled plane, and may be far from a real surface's. So may the line-up, where the crystals hardly bond.", "The joined cell has rearranged, moving an atom of O in Bi₄Ge₃O₁₂ by 1.9 Å, and another search could end elsewhere.", "Alone, the slab of Bi₄Ge₃O₁₂ has rearranged, moving an atom of Ge by 1.2 Å. Its bare levels are that slab's, and the work is measured against it."]}, "run_times": ["structure search with the learned potential PET-MAD and D3 (239 atoms): 1,109 s on 16 vCPUs (AMD EPYC).", "r²SCAN+rVV10 potentials and edges of a bulk crystal in our DFT code, 2 runs (2 to 38 atoms): 6 to 28 s each on 16 vCPUs (AMD EPYC).", "HSE06 band edges of a bulk crystal in our DFT code (38 atoms): 45 s on 60 vCPUs (AMD EPYC).", "HSE06 band edges of a bulk crystal in our DFT code (2 atoms): 4 s on 16 vCPUs (AMD EPYC).", "r²SCAN+rVV10 relaxation of a slab in our DFT code, 5 runs (95 to 239 atoms): 58 to 985 s each on 16 vCPUs (AMD EPYC, Intel Xeon).", "r²SCAN+rVV10 single point of a slab in our DFT code, 2 runs (239 atoms): 449 to 635 s each on 60 vCPUs (Intel Xeon).", "r²SCAN+rVV10 single point of a slab in our DFT code, 3 runs (95 to 144 atoms): 73 to 160 s each on 16 vCPUs (AMD EPYC)."]}